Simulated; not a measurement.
{"formula": "Ba3Pd4Al4", "space_group": "Cmcm", "property": "Bader charges", "method": {"name": "r²SCAN, with Bader's analysis of the density", "program": "our DFT code", "known_error": "In our tests on over 100 crystals, our DFT code's and VASP's mean charges of an element differed by 0.01 e in the median, and by about 0.3 e at most, in perchlorates, where our DFT code's match a calculation with all the electrons."}, "notes": ["Sites are numbered by element in the order of the structure's list, and are given only where an element's atoms differ by 0.05 e or more.", "A Bader charge is not an oxidation state: in a salt it's usually smaller, and in an alloy it also counts how the atoms share the space.", "Our own script averages the atoms' charges, and gives any maximum of the density on a bond between two like atoms of a non-metal or metalloid to those atoms.", "Electrons between the atoms, as in an electride, count as an atom's unless the density has a maximum there."], "structure": {"cell": {"a": 10.743, "b": 8.181, "c": 12.204}, "sites": [["Ba", "4c", 0, -0.025, 0.25], ["Ba", "8e", 0.2236, 0, 0], ["Pd", "8f", 0, 0.3387, 0.5732], ["Pd", "8g", 0.1942, 0.2961, 0.25], ["Al", "8f", 0, 0.3558, 0.1314], ["Al", "8g", 0.1296, 0.5954, 0.25]], "relaxed_in": "r²SCAN", "starting_structure": "a guess, made by putting other elements into another crystal's structure, and relaxing or resizing it with learned potentials"}, "values": {"mean_charges_e": {"Ba": 1.21, "Pd": -2.2, "Al": 1.29}, "charges_of_unlike_sites_e": {"Ba1": 1.15, "Ba2": 1.23, "Pd1": -2.12, "Pd2": -2.28}, "mean_basin_volumes_Å3": {"Ba": 28.7, "Pd": 33.8, "Al": 11.7}}, "ground_state": {"method": "r²SCAN", "program": "our DFT code", "energy_above_hull_meV_per_atom": 3, "magnetic_order": "none"}, "run_times": {"this_property": ["Our DFT code, r²SCAN single point with Bader charges (22 atoms, 180 k-points): 53 s on 16 vCPUs (Intel Xeon)."]}}